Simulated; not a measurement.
{"material": "P6/mmm LaZn₅(10-10) on Amm2 BaTiO₃(100)", "family": "metals on semiconductors and insulators", "design": {"substrate": "BaTiO3 Amm2", "film": "LaZn5", "fit": 1}, "method": "One abrupt interface between two stoichiometric slabs in vacuum, at 0 K, with the film strained to the substrate. Indices are on the axes of each space group's standard setting. Each crystal was relaxed beforehand in r²SCAN+rVV10 in VASP. The learned potential PET-MAD ranked its faces and endings, and with D3 chose the arrangement, and but for magnetic metals and some other magnets set the film's thinning and inner displacements and each slab's far face, which DFT holds as they are. r²SCAN+rVV10 in our DFT code (PAW, 480 eV, dipole correction) relaxed up to 6 Å on each side of the interface, and the same atoms of each slab alone, for up to three pairs of endings. The values are those of the pair with the highest work of separation less the cost of its two cuts, which is the potential's less what the bare slabs gain in DFT. Band edges are those of the unstrained bulk crystals in HSE06, plus any spin–orbit shift from r²SCAN in VASP, lined up by the atoms' potentials in each slab's middle, and followed to the interface along any field there.", "check_against_measurements": {"summary": "The barriers were compared with published measurements on 249 pairs, whatever face was measured and with a pair's two barriers related by its measured gap, and were 0.45 eV off for electrons and 0.53 for holes (root mean square), with the largest misses on wide gaps. Their differences between two substrates under one metal beat predicting none, though for electrons only narrowly without the gaps of over 5 eV, but those between two metals on one substrate didn't: they were 0.44 eV off against 0.38, though 70% of those measured at 0.2 eV or more had the right sign. The works were compared with those of 62 pairs, mostly from liquid drops on ceramics or glass and then raised by 28% (the median by which the solid metals' calculated surface energies exceed their liquids' measured surface tensions), and were 0.76 J/m² too high on average, most of all on nitrides, SiC and diamond, and their differences were worse than predicting none (1.04 against 0.54 J/m²). The dipole is unchecked. Where two metals' barriers were calculated to differ by 0.65 eV or more, the measured difference was typically a third of that, so a ranking of metals is the calculation's, and may not hold in real contacts. The 25 electron barriers that were calculated at 0.6 eV or less, with 1.5 eV or more for holes, were 0.5 eV too low on average. About a fifth of the library was added after this comparison: most of its magnets, ordered alloys and semimetals, every crystal of over 24 atoms, and those with Pr, Nd or a noble gas. Eleven electron barriers with those metals, seven of them Cr's, were then 0.77 eV off, or 0.43 without Cr on BN, which was 2.2 eV too low. Three more were stopped unfinished.", "properties": {"electron barrier": {"bar": "missed, with an error in a change of substrate of 0.63 eV, against a bar of 0.40 and 1.31 for predicting no change", "least_change_taken_as_resolved": "0.65 eV"}, "hole barrier": {"bar": "missed, with an error in a change of substrate of 0.80 eV, against a bar of 0.40 and 1.71 for predicting no change", "least_change_taken_as_resolved": "0.8 eV"}}, "failed": {"a barrier's change between two metals on one substrate": "an error of 0.44 eV, against a bar of 0.40 and 0.38 for predicting no change", "work of separation": "an error in a change of 1.04 J/m², against a bar of 0.45 and 0.54 for predicting no change"}}, "known_limit": "Against measurements of liquid metals on crystals with a gap, this method's works of separation did worse than predicting no change. They are those of ideal, clean faces, and can be many times the measured ones, above all on diamond, SiC and nitrides.", "warnings": ["Nothing tests how far the two crystals would react in time, or whether this interface could be grown. Other faces, endings or oxygen contents can give very different values."], "caution": "Some of these results are doubtful; see the notes after them.", "substrate": {"formula": "BaTiO3", "space_group": "Amm2", "lattice_lengths_A": [3.972, 5.668, 5.683], "face": "(100)", "cells_in_the_ending": 1, "outer_planes_before_relaxing": "TiO₂, BaO at 2.0 Å", "on_the_relaxed_bare_face": "each element's outermost atom lies at a depth of 0.0 Å for O, 0.1 Å for Ti and 1.9 Å for Ba", "hse06_gap_eV": 3.52, "r2scan_rvv10_gap_without_spin_orbit_coupling_eV": 2.44, "spin_orbit_coupling_included": true, "bare_ionisation_energy_eV": 7.51, "bare_electron_affinity_eV": 3.99}, "film": {"formula": "LaZn5", "space_group": "P6/mmm", "lattice_lengths_A": [5.41, 5.41, 4.183], "face": "(10-10)", "cells_in_the_ending": 1, "outer_planes_before_relaxing": "LaZn, Zn at 1.6 Å, Zn₂ at 2.3 Å", "on_the_relaxed_bare_face": "each element's outermost atom lies at a depth of 0.0 Å for La and 0.0 Å for Zn", "note": "The lattice lengths are the unstrained crystal's, and the bare levels the strained film's.", "bare_work_function_eV": 3.2}, "fit": "3 cells of LaZn₅(10-10) on 4 of BaTiO₃(100), with [0001] along [011], in 64.4 Å² and 154 atoms; the film is strained by −1.1% and −4.1% in the plane and +2.8% along its normal", "values": {"electron_barrier_eV": 0.22, "hole_barrier_eV": 3.3, "work_of_separation_J_per_m2": 2.23, "shortest_distance_across_A": 2.1, "interface_dipole_eV": -1.02}, "standard_errors": {"electron_barrier_eV": 0.2, "hole_barrier_eV": 0.2, "interface_dipole_eV": 0.2}, "definitions": {"electron_barrier_eV": "The substrate's conduction edge less the Fermi level.", "hole_barrier_eV": "The Fermi level less the substrate's valence edge.", "work_of_separation_J_per_m2": "The energy to part the interface into two relaxed slabs, with the film still strained.", "shortest_distance_across_A": "The shortest distance between an atom of the substrate and one of the film.", "interface_dipole_eV": "How far joining raises the film's levels against the substrate's, from where a common vacuum level puts them.", "standard_errors": "Rough allowances for tied endings, a field in a slab, charge in r²SCAN's bands or a semimetal's gap on the k-mesh. They aren't statistical, and leave out the method's own error."}, "search": ["the learned potential PET-MAD, with D3's dispersion, relaxed 48 placings of 6 pairs of endings, and has a work of separation of 2.53 J/m² for this one", "BaTiO₃ ends, before relaxing and in one cell of its face, in TiO₂, BaO at 2.0 Å", "LaZn₅ ends, before relaxing and in one cell of its face, in LaZn, Zn at 1.6 Å, Zn₂ at 2.3 Å"], "other_endings": ["in the same DFT with LaZn₅ ending in Zn, LaZn at 1.6 Å, which ranks 0.73 J/m² behind: electron barrier 0.23 eV, hole barrier 3.28 eV, dipole −0.23 eV and work of separation 1.64 J/m², with a bare work function of 4.00 eV for LaZn₅ and Zn–O nearest across (its joined cell's furthest atom, of La, moved 0.91 Å; less sure, for charge in r²SCAN's own bands)", "in the same DFT with LaZn₅ ending in Zn, Zn₂ at 0.8 Å, Zn at 1.6 Å, which ranks 0.79 J/m² behind: electron barrier 0.26 eV, hole barrier 3.25 eV, dipole −0.15 eV and work of separation 1.37 J/m², with a bare work function of 4.10 eV for LaZn₅ and Zn–O nearest across (its joined cell's furthest atom, of Zn, moved 1.44 Å; less sure, for charge in r²SCAN's own bands and a rearranged joined cell)"], "bonding": "shortest distance across 2.10 Å (Zn–O, the film's atom first); contacts within 1.17 times their covalent radii and 0.7 Å of both atoms' shortest: Zn–O 1.6 per nm² at 2.10 Å, La–O 18.6 per nm² at 2.42–3.02 Å, Zn–Ti 4.7 per nm² at 2.80–2.83 Å", "structure": {"cell_A": [[4.013, 0.0, 0.0], [0.042, 16.054, 0.0], [0.0, 0.0, 46.08]], "symbols": "Ba O Ti O O Ba O Ti O O Ba O Ti O O Ba O Ti O O Ba O Ti O O Ba O Ti O O Ba O Ti O O Ba O Ti O O Ba O Ti O O Ba O Ti O O Ba O Ti O O Ba O Ti O O Ba O Ti O O Ba O Ti O O Ba O Ti O O Ba O Ti O O Ba O Ti O O Ba O Ti O O Ba O Ti O O Ba O Ti O O Zn Zn Zn Zn La Zn Zn Zn Zn Zn La Zn Zn Zn Zn Zn La Zn Zn Zn Zn Zn La Zn Zn Zn Zn Zn La Zn Zn Zn Zn Zn La Zn Zn Zn Zn Zn La Zn Zn Zn Zn Zn La Zn Zn Zn Zn Zn La Zn", "substrate_atoms": 100, "positions_from_the_learned_potential_A": [[0.05, 16.05, 6.71], [2.07, 2.06, 6.66], [1.98, 1.97, 8.55], [2.05, 0.07, 8.57], [0.07, 2.05, 8.57], [0.01, 0.0, 10.6], [2.07, 2.06, 10.59], [1.97, 1.97, 12.56], [2.06, 0.08, 12.56], [0.09, 2.06, 12.56], [0.01, 0.01, 14.55], [2.07, 2.06, 14.55], [1.97, 1.97, 16.54], [2.06, 0.08, 16.54], [0.09, 2.06, 16.54], [0.01, 0.01, 18.52], [2.07, 2.06, 18.52], [2.0, 1.99, 20.44], [2.05, 0.05, 20.51], [0.08, 2.05, 20.49], [0.03, 0.05, 22.44], [2.06, 2.06, 22.44], [2.05, 1.97, 24.33], [2.05, 0.05, 24.57], [0.05, 2.07, 24.41], [0.02, 4.01, 6.71], [2.08, 6.08, 6.66], [1.99, 5.99, 8.55], [2.06, 4.08, 8.57], [0.08, 6.06, 8.57], [0.02, 4.02, 10.6], [2.08, 6.08, 10.59], [1.98, 5.98, 12.56], [2.07, 4.09, 12.56], [0.1, 6.07, 12.56], [0.02, 4.02, 14.55], [2.08, 6.08, 14.55], [1.98, 5.98, 16.54], [2.07, 4.09, 16.54], [0.1, 6.07, 16.54], [0.02, 4.02, 18.52], [2.08, 6.08, 18.52], [2.0, 6.0, 20.47], [2.07, 4.1, 20.52], [0.1, 6.08, 20.54], [0.04, 4.04, 22.45], [2.07, 6.04, 22.56], [2.06, 5.92, 24.52], [2.06, 3.95, 24.69], [0.06, 6.02, 24.62], [0.03, 8.02, 6.71], [2.09, 10.09, 6.66], [2.01, 10.0, 8.55], [2.07, 8.1, 8.57], [0.09, 10.07, 8.57], [0.03, 8.03, 10.6], [2.09, 10.09, 10.59], [1.99, 9.99, 12.56], [2.08, 8.11, 12.56], [0.11, 10.08, 12.56], [0.03, 8.03, 14.55], [2.09, 10.09, 14.55], [1.99, 9.99, 16.54], [2.08, 8.11, 16.54], [0.11, 10.08, 16.54], [0.03, 8.03, 18.52], [2.09, 10.09, 18.52], [2.01, 10.02, 20.46], [2.08, 8.12, 20.56], [0.11, 10.08, 20.55], [0.05, 8.03, 22.5], [2.08, 10.11, 22.6], [2.07, 10.08, 24.51], [2.07, 8.09, 24.69], [0.07, 10.15, 24.68], [0.04, 12.04, 6.71], [2.1, 14.1, 6.66], [2.02, 14.01, 8.55], [2.08, 12.11, 8.57], [0.1, 14.09, 8.57], [0.04, 12.04, 10.6], [2.1, 14.1, 10.59], [2.0, 14.01, 12.56], [2.09, 12.12, 12.56], [0.12, 14.1, 12.56], [0.04, 12.05, 14.55], [2.1, 14.1, 14.55], [2.0, 14.01, 16.54], [2.09, 12.12, 16.54], [0.12, 14.1, 16.54], [0.04, 12.05, 18.52], [2.1, 14.1, 18.52], [2.03, 14.04, 20.42], [2.09, 12.12, 20.54], [0.11, 14.08, 20.53], [0.06, 12.07, 22.46], [2.09, 14.09, 22.54], [2.08, 14.22, 24.36], [2.08, 12.19, 24.75], [0.08, 14.09, 24.56], [0.08, 13.47, 39.42], [2.08, 12.19, 38.64], [2.07, 9.4, 38.64], [0.07, 10.79, 38.25], [0.07, 8.12, 36.34], [2.08, 10.8, 36.41], [0.08, 10.8, 34.77], [2.08, 9.46, 34.02], [2.09, 12.14, 34.03], [0.07, 8.12, 33.24], [0.08, 10.88, 31.71], [2.08, 8.09, 31.75], [0.08, 13.54, 29.72], [2.08, 12.07, 29.19], [2.07, 9.47, 29.69], [0.07, 10.48, 28.69], [0.07, 12.34, 26.23], [2.08, 10.22, 27.34], [0.06, 8.11, 39.42], [2.07, 6.84, 38.64], [2.06, 4.05, 38.64], [0.06, 5.44, 38.25], [0.06, 2.77, 36.34], [2.07, 5.45, 36.41], [0.06, 5.44, 34.77], [2.06, 4.11, 34.02], [2.07, 6.79, 34.03], [0.06, 2.77, 33.24], [0.07, 5.4, 31.7], [2.06, 2.73, 31.57], [0.07, 8.11, 30.08], [2.07, 6.82, 29.51], [2.06, 4.13, 29.24], [0.06, 5.63, 28.67], [0.06, 8.0, 26.31], [2.07, 5.75, 27.27], [0.05, 2.76, 39.42], [2.05, 1.48, 38.64], [2.09, 14.75, 38.64], [0.04, 0.09, 38.25], [0.09, 13.47, 36.34], [2.05, 0.09, 36.41], [0.05, 0.09, 34.77], [2.09, 14.81, 34.02], [2.06, 1.44, 34.03], [0.08, 13.47, 33.24], [0.05, 0.08, 31.53], [2.09, 13.48, 31.49], [0.05, 2.76, 29.87], [2.06, 1.41, 29.15], [2.09, 14.61, 28.47], [0.04, 0.06, 28.22], [0.05, 3.43, 26.41], [2.05, 0.6, 26.71]], "relaxed_positions_A": [[0.05, 16.05, 6.71], [2.07, 2.06, 6.66], [1.98, 1.97, 8.55], [2.05, 0.07, 8.57], [0.07, 2.05, 8.57], [0.01, 0.0, 10.6], [2.07, 2.06, 10.59], [1.97, 1.97, 12.56], [2.06, 0.08, 12.56], [0.09, 2.06, 12.56], [0.01, 0.01, 14.55], [2.07, 2.06, 14.55], [1.97, 1.97, 16.54], [2.06, 0.08, 16.54], [0.09, 2.06, 16.54], [0.01, 0.01, 18.52], [2.07, 2.06, 18.52], [2.02, 2.03, 20.44], [2.05, 0.03, 20.53], [0.06, 2.04, 20.51], [0.03, 0.03, 22.46], [2.06, 2.04, 22.49], [2.04, 1.99, 24.34], [2.05, 0.05, 24.59], [0.05, 2.09, 24.45], [0.02, 4.01, 6.71], [2.08, 6.08, 6.66], [1.99, 5.99, 8.55], [2.06, 4.08, 8.57], [0.08, 6.06, 8.57], [0.02, 4.02, 10.6], [2.08, 6.08, 10.59], [1.98, 5.98, 12.56], [2.07, 4.09, 12.56], [0.1, 6.07, 12.56], [0.02, 4.02, 14.55], [2.08, 6.08, 14.55], [1.98, 5.98, 16.54], [2.07, 4.09, 16.54], [0.1, 6.07, 16.54], [0.02, 4.02, 18.52], [2.08, 6.08, 18.52], [2.03, 6.05, 20.47], [2.06, 4.06, 20.53], [0.07, 6.07, 20.54], [0.04, 4.06, 22.44], [2.06, 6.01, 22.6], [2.06, 5.96, 24.51], [2.06, 3.93, 24.78], [0.06, 5.97, 24.64], [0.03, 8.02, 6.71], [2.09, 10.09, 6.66], [2.01, 10.0, 8.55], [2.07, 8.1, 8.57], [0.09, 10.07, 8.57], [0.03, 8.03, 10.6], [2.09, 10.09, 10.59], [1.99, 9.99, 12.56], [2.08, 8.11, 12.56], [0.11, 10.08, 12.56], [0.03, 8.03, 14.55], [2.09, 10.09, 14.55], [1.99, 9.99, 16.54], [2.08, 8.11, 16.54], [0.11, 10.08, 16.54], [0.03, 8.03, 18.52], [2.09, 10.09, 18.52], [2.05, 10.06, 20.48], [2.07, 8.06, 20.56], [0.08, 10.06, 20.55], [0.05, 8.05, 22.47], [2.07, 10.09, 22.6], [2.07, 10.11, 24.52], [2.07, 8.05, 24.67], [0.07, 10.14, 24.67], [0.04, 12.04, 6.71], [2.1, 14.1, 6.66], [2.02, 14.01, 8.55], [2.08, 12.11, 8.57], [0.1, 14.09, 8.57], [0.04, 12.04, 10.6], [2.1, 14.1, 10.59], [2.0, 14.01, 12.56], [2.09, 12.12, 12.56], [0.12, 14.1, 12.56], [0.04, 12.05, 14.55], [2.1, 14.1, 14.55], [2.0, 14.01, 16.54], [2.09, 12.12, 16.54], [0.12, 14.1, 16.54], [0.04, 12.05, 18.52], [2.1, 14.1, 18.52], [2.06, 14.08, 20.45], [2.08, 12.08, 20.54], [0.09, 14.08, 20.53], [0.06, 12.07, 22.45], [2.08, 14.08, 22.55], [2.08, 14.19, 24.4], [2.08, 12.17, 24.74], [0.08, 14.07, 24.54], [0.07, 13.46, 39.52], [2.07, 12.18, 38.74], [2.07, 9.39, 38.74], [0.06, 10.79, 38.34], [0.06, 8.12, 36.44], [2.07, 10.79, 36.5], [0.07, 10.79, 34.87], [2.07, 9.46, 34.12], [2.08, 12.14, 34.12], [0.06, 8.12, 33.34], [0.07, 10.89, 31.77], [2.07, 8.1, 31.84], [0.07, 13.55, 29.67], [2.08, 12.05, 29.25], [2.07, 9.47, 29.76], [0.06, 10.43, 28.71], [0.07, 12.37, 26.28], [2.07, 10.18, 27.35], [0.05, 8.11, 39.52], [2.06, 6.83, 38.74], [2.05, 4.04, 38.74], [0.05, 5.44, 38.34], [0.05, 2.77, 36.44], [2.06, 5.44, 36.5], [0.05, 5.44, 34.87], [2.06, 4.1, 34.12], [2.06, 6.79, 34.12], [0.05, 2.77, 33.34], [0.05, 5.38, 31.78], [2.05, 2.73, 31.59], [0.06, 8.11, 30.13], [2.06, 6.78, 29.66], [2.06, 4.13, 29.28], [0.06, 5.71, 28.7], [0.06, 8.01, 26.22], [2.06, 5.82, 27.32], [0.04, 2.76, 39.52], [2.04, 1.48, 38.74], [2.08, 14.75, 38.74], [0.03, 0.09, 38.34], [0.08, 13.47, 36.44], [2.04, 0.09, 36.5], [0.04, 0.09, 34.87], [2.08, 14.81, 34.12], [2.05, 1.43, 34.12], [0.07, 13.47, 33.34], [0.04, 0.08, 31.58], [2.08, 13.44, 31.54], [0.05, 2.75, 29.85], [2.05, 1.5, 28.98], [2.08, 14.4, 28.19], [0.04, -0.03, 28.33], [0.04, 3.52, 26.4], [2.06, 0.41, 26.66]], "largest_force_eV_per_A": 0.049}, "notes_on_the_results": {"warnings": ["The Fermi level has reached r²SCAN's own conduction band, whose carriers hold it back, so the barriers are less sure. The edges are read just behind the relaxed atoms.", "The joined cell has rearranged, moving an atom of La in LaZn₅ by 1.3 Å, and another search could end elsewhere."]}, "run_times": ["structure search with the learned potential PET-MAD and D3 (154 atoms): 340 s on 16 vCPUs (AMD EPYC).", "r²SCAN+rVV10 potentials and edges of a bulk crystal in our DFT code (5 atoms): 17 s on 16 vCPUs (Intel Xeon).", "HSE06 band edges of a bulk crystal in our DFT code (5 atoms): 19 s on 16 vCPUs (Intel Xeon).", "r²SCAN+rVV10 relaxation of a slab in our DFT code, 7 runs (54 to 154 atoms): 102 to 730 s each on 16 vCPUs (Intel Xeon).", "r²SCAN+rVV10 single point of a slab in our DFT code, 7 runs (54 to 154 atoms): 53 to 346 s each on 16 vCPUs (Intel Xeon)."]}